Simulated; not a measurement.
{"material": "Fm-3m DyH₂(110) on R3m GeTe(11-20)", "family": "metals on semiconductors and insulators", "design": {"substrate": "GeTe", "film": "DyH2", "fit": 1}, "method": "One abrupt interface between two stoichiometric slabs in vacuum, at 0 K, with the film strained to the substrate. Indices are on the axes of each space group's standard setting. Each crystal was relaxed beforehand in r²SCAN+rVV10 in VASP. The learned potential PET-MAD ranked its faces and endings, and with D3 chose the arrangement, and but for magnetic metals and some other magnets set the film's thinning and inner displacements and each slab's far face, which DFT holds as they are. r²SCAN+rVV10 in our DFT code (PAW, 480 eV, dipole correction) relaxed up to 6 Å on each side of the interface, and the same atoms of each slab alone, for up to three pairs of endings. The values are those of the pair with the highest work of separation less the cost of its two cuts, which is the potential's less what the bare slabs gain in DFT. Band edges are those of the unstrained bulk crystals in HSE06, plus any spin–orbit shift, lined up by the atoms' potentials in each slab's middle, and followed to the interface along any field there. The spin–orbit shifts of GeTe are HSE06's own, on that build. They're how far the whole zone's edges move, against the mean potential, when the coupling is turned on.", "check_against_measurements": {"summary": "The barriers were compared with published measurements on 249 pairs, whatever face was measured and with a pair's two barriers related by its measured gap, and were 0.45 eV off for electrons and 0.53 for holes (root mean square), with the largest misses on wide gaps. Their differences between two substrates under one metal beat predicting none, though for electrons only narrowly without the gaps of over 5 eV, but those between two metals on one substrate didn't: they were 0.44 eV off against 0.38, though 70% of those measured at 0.2 eV or more had the right sign. The works were compared with those of 62 pairs, mostly from liquid drops on ceramics or glass and then raised by 28% (the median by which the solid metals' calculated surface energies exceed their liquids' measured surface tensions), and were 0.76 J/m² too high on average, most of all on nitrides, SiC and diamond, and their differences were worse than predicting none (1.04 against 0.54 J/m²). The dipole is unchecked. Where two metals' barriers were calculated to differ by 0.65 eV or more, the measured difference was typically a third of that, so a ranking of metals is the calculation's, and may not hold in real contacts. The 25 electron barriers that were calculated at 0.6 eV or less, with 1.5 eV or more for holes, were 0.5 eV too low on average. About a fifth of the library was added after this comparison: most of its magnets, ordered alloys and semimetals, every crystal of over 24 atoms, and those with Pr, Nd or a noble gas. Eleven electron barriers with those metals, seven of them Cr's, were then 0.77 eV off, or 0.43 without Cr on BN, which was 2.2 eV too low. Three more were stopped unfinished.", "properties": {"electron barrier": {"bar": "missed, with an error in a change of substrate of 0.63 eV, against a bar of 0.40 and 1.31 for predicting no change", "least_change_taken_as_resolved": "0.65 eV"}, "hole barrier": {"bar": "missed, with an error in a change of substrate of 0.80 eV, against a bar of 0.40 and 1.71 for predicting no change", "least_change_taken_as_resolved": "0.8 eV"}}, "failed": {"a barrier's change between two metals on one substrate": "an error of 0.44 eV, against a bar of 0.40 and 0.38 for predicting no change", "work of separation": "an error in a change of 1.04 J/m², against a bar of 0.45 and 0.54 for predicting no change"}}, "known_limit": "Against measurements of liquid metals on crystals with a gap, this method's works of separation did worse than predicting no change. They are those of ideal, clean faces, and can be many times the measured ones, above all on diamond, SiC and nitrides. Where our DFT code holds a lanthanide's 4f shell in the core, it uses pslibrary's PAW files with an added f projector. That projector was set by agreement with VASP, so a repeat in VASP isn't wholly independent. Our DFT code often warns that a k-mesh, which is shifted off Γ, lacks the crystal's symmetry. For 107 bulk crystals with that warning, the HSE06 gaps were within 0.1 eV of VASP's. Its effect on the slabs is untested.", "warnings": ["The 4f electrons of Dy are held in the core, as for a trivalent atom, by pslibrary's PAW files with an added f projector that was set by agreement with VASP.", "Nothing tests how far the two crystals would react in time, or whether this interface could be grown. Other faces, endings or oxygen contents can give very different values."], "caution": "Some of these results are doubtful; see the notes after them.", "substrate": {"formula": "GeTe", "space_group": "R3m", "lattice_lengths_A": [4.177, 4.177, 10.751], "face": "(11-20)", "cells_in_the_ending": 1, "outer_planes_before_relaxing": "GeTe, GeTe at 2.1 Å", "on_the_relaxed_bare_face": "each element's outermost atom lies at a depth of 0.0 Å for Te and 0.2 Å for Ge", "hse06_gap_eV": 0.6, "r2scan_rvv10_gap_without_spin_orbit_coupling_eV": 0.55, "spin_orbit_coupling_included": true, "bare_ionisation_energy_eV": 4.65, "bare_electron_affinity_eV": 4.05}, "film": {"formula": "DyH2", "space_group": "Fm-3m", "lattice_lengths_A": [5.168, 5.168, 5.168], "face": "(110)", "cells_in_the_ending": 1, "outer_planes_before_relaxing": "DyH₂, DyH₂ at 1.8 Å", "on_the_relaxed_bare_face": "each element's outermost atom lies at a depth of 0.0 Å for H and 0.2 Å for Dy", "note": "The lattice lengths are the unstrained crystal's, and the bare levels the strained film's.", "bare_work_function_eV": 1.83}, "fit": "4 cells of DyH₂(110) on 3 of GeTe(11-20), with [1-10] along [1-102], in 77.8 Å² and 150 atoms; the film is strained by +4.0% and −1.0% in the plane and −0.2% along its normal", "values": {"electron_barrier_eV": 0.29, "hole_barrier_eV": 0.31, "work_of_separation_J_per_m2": 1.43, "shortest_distance_across_A": 2.78, "interface_dipole_eV": -2.51}, "standard_errors": {}, "definitions": {"electron_barrier_eV": "The substrate's conduction edge less the Fermi level.", "hole_barrier_eV": "The Fermi level less the substrate's valence edge.", "work_of_separation_J_per_m2": "The energy to part the interface into two relaxed slabs, with the film still strained.", "shortest_distance_across_A": "The shortest distance between an atom of the substrate and one of the film.", "interface_dipole_eV": "How far joining raises the film's levels against the substrate's, from where a common vacuum level puts them."}, "search": ["the learned potential PET-MAD, with D3's dispersion, relaxed 32 placings, and has a work of separation of 1.76 J/m² for this one", "GeTe ends, before relaxing and in one cell of its face, in GeTe, GeTe at 2.1 Å", "DyH₂ ends, before relaxing and in one cell of its face, in DyH₂, DyH₂ at 1.8 Å", "the potential has no spin, and was given Y in place of Dy"], "other_endings": [], "bonding": "shortest distance across 2.78 Å (H–Ge, the film's atom first); contacts within 1.17 times their covalent radii and 0.7 Å of both atoms' shortest: Dy–Ge 9.0 per nm² at 2.80–3.57 Å, Dy–Te 7.7 per nm² at 3.00–3.34 Å", "structure": {"cell_A": [[4.6, 6.002, 0.0], [-8.358, 6.002, 0.0], [0.0, 0.0, 48.0]], "symbols": "Ge Te Ge Te Ge Te Ge Te Ge Te Ge Te Ge Te Ge Te Ge Te Ge Te Ge Te Ge Te Ge Te Ge Te Ge Te Ge Te Ge Te Ge Te Ge Te Ge Te Ge Te Ge Te Ge Te Ge Te Ge Te Ge Te Ge Te Ge Te Ge Te Ge Te Ge Te Ge Te Ge Te Dy H H Dy H H Dy H H Dy H H Dy H H Dy H H Dy H H Dy H H Dy H H Dy H H Dy H H Dy H H Dy H H Dy H H Dy H H Dy H H Dy H H Dy H H Dy H H Dy H H Dy H H Dy H H Dy H H Dy H H Dy H H Dy H H Dy H H Dy H H", "substrate_atoms": 66, "positions_from_the_learned_potential_A": [[-4.34, 6.07, 7.0], [0.07, 8.76, 6.73], [-1.96, 8.94, 8.61], [-6.56, 5.78, 8.81], [-4.13, 6.08, 11.08], [0.1, 8.8, 11.0], [-1.76, 8.99, 13.06], [-6.51, 5.79, 13.06], [-4.06, 5.99, 15.15], [0.11, 8.8, 15.15], [-1.76, 8.99, 17.24], [-6.51, 5.79, 17.24], [-4.06, 5.99, 19.33], [0.11, 8.8, 19.33], [-1.76, 8.99, 21.42], [-6.51, 5.79, 21.42], [-4.07, 5.92, 23.5], [0.13, 8.79, 23.46], [-1.9, 8.94, 25.5], [-6.54, 5.73, 25.61], [-3.72, 5.97, 27.64], [-0.24, 8.42, 28.73], [4.3, 6.07, 7.0], [-4.25, 8.76, 6.73], [2.08, 2.94, 8.61], [2.08, 5.78, 8.81], [-0.09, 0.08, 11.08], [-4.22, 8.8, 11.0], [2.28, 2.99, 13.06], [2.13, 5.79, 13.06], [4.58, 5.99, 15.15], [-4.21, 8.8, 15.15], [2.28, 2.99, 17.24], [2.13, 5.79, 17.24], [4.58, 5.99, 19.33], [-4.21, 8.8, 19.33], [2.28, 2.99, 21.42], [2.13, 5.79, 21.42], [4.53, 5.95, 23.55], [-4.15, 8.77, 23.63], [2.18, 2.98, 25.67], [2.15, 5.71, 26.11], [-3.84, 11.89, 27.58], [-4.15, 8.71, 27.53], [-0.02, 6.07, 7.0], [-0.21, 2.76, 6.73], [-2.24, 2.94, 8.61], [-2.24, 5.78, 8.81], [0.19, 6.08, 11.08], [-0.18, 2.79, 11.0], [-2.04, 2.99, 13.06], [-2.19, 5.79, 13.06], [0.26, 5.99, 15.15], [-0.17, 2.79, 15.15], [-2.04, 2.99, 17.24], [-2.19, 5.79, 17.24], [0.26, 5.99, 19.33], [-0.17, 2.79, 19.33], [-2.04, 2.99, 21.42], [-2.19, 5.79, 21.42], [0.32, 6.01, 23.52], [-0.22, 2.78, 23.57], [-2.14, 2.91, 25.56], [-2.14, 5.73, 25.51], [-1.79, 6.23, 29.22], [-0.29, 2.63, 27.64], [-1.92, 10.48, 40.97], [-4.41, 5.26, 41.26], [-2.16, 3.71, 41.27], [-3.29, 4.48, 39.38], [1.17, 8.23, 39.32], [-0.84, 9.73, 39.32], [-1.92, 10.48, 37.48], [-4.34, 5.22, 37.49], [-2.23, 3.74, 37.49], [-3.29, 4.48, 35.66], [1.19, 8.23, 35.66], [-0.86, 9.73, 35.66], [-1.9, 10.46, 33.83], [-4.34, 5.22, 33.8], [-2.24, 3.74, 33.8], [-3.27, 4.51, 31.87], [1.3, 8.29, 31.93], [-0.81, 9.77, 31.96], [-2.05, 10.52, 30.01], [-4.59, 5.36, 30.39], [-2.08, 3.67, 30.25], [2.26, 7.48, 40.97], [-0.24, 2.26, 41.26], [-6.33, 6.71, 41.27], [0.89, 1.48, 39.38], [-3.01, 11.23, 39.32], [3.34, 6.72, 39.32], [2.25, 7.48, 37.48], [-0.16, 2.22, 37.49], [-6.41, 6.74, 37.49], [0.89, 1.47, 35.66], [-2.99, 11.23, 35.66], [3.32, 6.73, 35.66], [2.24, 7.5, 33.84], [-0.21, 2.24, 33.83], [-6.37, 6.7, 33.86], [0.9, 1.46, 32.05], [-2.97, 11.2, 31.95], [3.29, 6.73, 31.97], [2.36, 7.48, 30.07], [-0.3, 2.29, 30.54], [-6.43, 6.75, 30.21], [-4.22, 7.48, 40.97], [-2.11, 8.26, 41.26], [0.14, 6.71, 41.27], [-0.99, 7.48, 39.38], [-1.13, 5.23, 39.32], [-3.14, 6.72, 39.32], [-4.22, 7.48, 37.48], [-2.04, 8.22, 37.49], [0.07, 6.74, 37.49], [-0.99, 7.48, 35.66], [-1.11, 5.23, 35.66], [-3.16, 6.73, 35.66], [-4.22, 7.47, 33.88], [-2.03, 8.22, 33.76], [0.07, 6.75, 33.76], [-0.97, 7.47, 31.81], [-1.11, 5.13, 32.01], [-3.2, 6.71, 32.08], [-4.28, 7.52, 30.27], [-2.56, 8.68, 31.07], [0.76, 6.28, 31.14], [-0.04, 4.48, 40.97], [2.06, 5.26, 41.26], [-4.03, 9.71, 41.27], [3.19, 4.48, 39.38], [-5.31, 8.23, 39.32], [1.04, 3.72, 39.32], [-0.05, 4.48, 37.48], [2.14, 5.22, 37.49], [-4.11, 9.74, 37.49], [3.19, 4.48, 35.66], [-5.29, 8.23, 35.66], [1.02, 3.73, 35.66], [-0.06, 4.48, 33.86], [2.1, 5.25, 33.83], [-4.08, 9.73, 33.81], [3.17, 4.51, 32.0], [-5.3, 8.25, 32.08], [1.05, 3.74, 32.04], [0.08, 4.37, 30.13], [2.25, 5.16, 30.03], [-4.13, 9.78, 30.33]], "relaxed_positions_A": [[-4.34, 6.07, 7.0], [0.07, 8.76, 6.73], [-1.96, 8.94, 8.61], [-6.56, 5.78, 8.81], [-4.13, 6.08, 11.08], [0.1, 8.8, 11.0], [-1.76, 8.99, 13.06], [-6.51, 5.79, 13.06], [-4.06, 5.99, 15.15], [0.11, 8.8, 15.15], [-1.76, 8.99, 17.24], [-6.51, 5.79, 17.24], [-4.06, 5.99, 19.33], [0.11, 8.8, 19.33], [-1.76, 8.99, 21.42], [-6.51, 5.79, 21.42], [-4.04, 5.91, 23.5], [0.1, 8.78, 23.48], [-1.98, 8.97, 25.47], [-6.58, 5.75, 25.66], [-3.75, 5.97, 27.61], [-0.19, 8.38, 28.69], [4.3, 6.07, 7.0], [-4.25, 8.76, 6.73], [2.08, 2.94, 8.61], [2.08, 5.78, 8.81], [-0.09, 0.08, 11.08], [-4.22, 8.8, 11.0], [2.28, 2.99, 13.06], [2.13, 5.79, 13.06], [4.58, 5.99, 15.15], [-4.21, 8.8, 15.15], [2.28, 2.99, 17.24], [2.13, 5.79, 17.24], [4.58, 5.99, 19.33], [-4.21, 8.8, 19.33], [2.28, 2.99, 21.42], [2.13, 5.79, 21.42], [4.45, 5.96, 23.59], [-4.15, 8.77, 23.55], [2.21, 3.04, 25.58], [2.17, 5.8, 25.77], [-3.79, 11.94, 27.69], [-4.16, 8.73, 27.5], [-0.02, 6.07, 7.0], [-0.21, 2.76, 6.73], [-2.24, 2.94, 8.61], [-2.24, 5.78, 8.81], [0.19, 6.08, 11.08], [-0.18, 2.79, 11.0], [-2.04, 2.99, 13.06], [-2.19, 5.79, 13.06], [0.26, 5.99, 15.15], [-0.17, 2.79, 15.15], [-2.04, 2.99, 17.24], [-2.19, 5.79, 17.24], [0.26, 5.99, 19.33], [-0.17, 2.79, 19.33], [-2.04, 2.99, 21.42], [-2.19, 5.79, 21.42], [0.35, 6.0, 23.59], [-0.2, 2.79, 23.53], [-2.1, 2.94, 25.54], [-2.08, 5.76, 25.47], [-1.83, 6.21, 29.22], [-0.28, 2.66, 27.61], [-1.9, 10.5, 40.93], [-4.4, 5.28, 41.22], [-2.14, 3.72, 41.23], [-3.27, 4.49, 39.34], [1.19, 8.25, 39.28], [-0.82, 9.74, 39.28], [-1.91, 10.49, 37.44], [-4.32, 5.23, 37.45], [-2.21, 3.76, 37.45], [-3.27, 4.49, 35.62], [1.21, 8.24, 35.62], [-0.84, 9.74, 35.62], [-1.87, 10.5, 33.8], [-4.32, 5.22, 33.76], [-2.21, 3.76, 33.76], [-3.24, 4.53, 31.87], [1.29, 8.29, 31.88], [-0.81, 9.78, 31.92], [-2.0, 10.52, 30.02], [-4.52, 5.34, 30.32], [-2.04, 3.65, 30.26], [2.28, 7.49, 40.93], [-0.22, 2.28, 41.22], [-6.32, 6.72, 41.23], [0.91, 1.49, 39.34], [-2.99, 11.25, 39.28], [3.35, 6.74, 39.28], [2.27, 7.49, 37.44], [-0.14, 2.23, 37.45], [-6.39, 6.76, 37.45], [0.91, 1.49, 35.62], [-2.97, 11.24, 35.62], [3.34, 6.74, 35.62], [2.27, 7.52, 33.82], [-0.19, 2.25, 33.81], [-6.33, 6.72, 33.84], [0.93, 1.45, 32.06], [-2.96, 11.22, 31.93], [3.33, 6.74, 31.94], [2.41, 7.48, 30.07], [-0.24, 2.27, 30.5], [-6.37, 6.74, 30.28], [-4.2, 7.49, 40.93], [-2.09, 8.28, 41.22], [0.16, 6.72, 41.23], [-0.97, 7.5, 39.34], [-1.11, 5.25, 39.28], [-3.12, 6.74, 39.28], [-4.21, 7.49, 37.44], [-2.02, 8.23, 37.45], [0.09, 6.76, 37.45], [-0.97, 7.49, 35.62], [-1.09, 5.24, 35.62], [-3.14, 6.74, 35.62], [-4.21, 7.48, 33.85], [-2.01, 8.22, 33.73], [0.08, 6.76, 33.74], [-0.96, 7.48, 31.81], [-1.08, 5.15, 31.99], [-3.16, 6.74, 32.04], [-4.28, 7.54, 30.25], [-2.51, 8.65, 30.96], [0.75, 6.27, 31.13], [-0.02, 4.49, 40.93], [2.08, 5.28, 41.22], [-4.02, 9.73, 41.23], [3.21, 4.49, 39.34], [-5.29, 8.25, 39.28], [1.05, 3.74, 39.28], [-0.03, 4.49, 37.44], [2.16, 5.23, 37.45], [-4.09, 9.76, 37.45], [3.21, 4.49, 35.62], [-5.27, 8.24, 35.62], [1.04, 3.74, 35.62], [-0.05, 4.48, 33.84], [2.1, 5.27, 33.81], [-4.04, 9.73, 33.78], [3.2, 4.52, 32.0], [-5.29, 8.27, 32.05], [1.07, 3.74, 32.01], [0.06, 4.36, 30.14], [2.24, 5.17, 30.01], [-4.11, 9.79, 30.31]], "largest_force_eV_per_A": 0.07}, "notes_on_the_results": {"warnings": ["The joined cell has rearranged, moving an atom of Ge in GeTe by 2.6 Å and an atom of H in DyH₂ by 1.3 Å, and another search could end elsewhere.", "The crystals have begun to react or mix, and the values include that. These atoms have lost at least half of their shortest bonds to their own crystal, and are bonded to the other: 1 Te of GeTe (from Ge to Dy) and 1 Ge of GeTe (from Te to Dy).", "The comparison with measurements had no search of the whole zone, and took every spin–orbit shift from r²SCAN, so it doesn't test how the edges of GeTe are found here."]}, "run_times": ["structure search with the learned potential PET-MAD and D3 (150 atoms): 246 s on 16 vCPUs (Intel Xeon).", "r²SCAN+rVV10 potentials and edges of a bulk crystal in our DFT code (2 atoms): 11 s on 16 vCPUs (AMD EPYC).", "HSE06 band edges of a bulk crystal in our DFT code (2 atoms): 11 s on 16 vCPUs (AMD EPYC).", "r²SCAN+rVV10 relaxation of a slab in our DFT code, 3 runs (66 to 150 atoms): 65 to 770 s each on 16 vCPUs (Intel Xeon).", "r²SCAN+rVV10 single point of a slab in our DFT code, 3 runs (66 to 150 atoms): 33 to 367 s each on 16 vCPUs (AMD EPYC, Intel Xeon).", "HSE06 band edges of GeTe, at listed points and over the zone, in our DFT code (2 atoms): 11 s on 16 vCPUs (AMD EPYC).", "HSE06 band edges of GeTe over the zone, without and with spin–orbit coupling, each started from r²SCAN, in our DFT code (2 atoms): 110 s on 16 vCPUs (Intel Xeon)."]}